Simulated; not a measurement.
{"film": "amorphous In–Ga–Zn oxide (In:Ga:Zn = 5:1:6)", "defect": "one added O", "series": "Added O atoms in amorphous In–Ga–Zn oxide (In:Ga:Zn = 5:1:6), from site to site", "method": "Plane-wave PAW DFT in our DFT code, at the one k-point (¼, ¼, ¼) and at the film's own fixed lattice. r²SCAN found the structures, with the middle of a smooth cutoff at 330 eV in the searches and then at 540 eV. HSE06, DD-PBE0 and HISS are single points at those structures, at 510 eV. DD-PBE0 has 1/ε∞ = 0.256 of exact exchange, by the film's calculated ε∞, and HISS is a double range-separated hybrid. An even number of electrons was relaxed without spin, and then tested for a lower magnetic state in r²SCAN, but in the hybrids only at a peroxide's saddles with a narrow gap. \"HSE06, relaxed\" is no single point, but has each structure converged again in HSE06. At each charge DFT relaxed starting structures about the site. Where a first round of those gave a form of the wanted sort, with an even number of electrons, a learned potential proposed more. The lowest form of that sort was taken, which needn't be the lowest in the cell. Where hops were searched, it then settled, step by step, into any lower minimum that it reaches with its charge kept, either over less than 0.2 eV or, if that minimum is no hop away, by a way no higher than its lowest hop. The film wasn't annealed about it. At −2 the added O is an oxide ion like the rest, and is taken to be the one that is left over when all O are matched to the perfect film's sites by the least movement. At 0 two O are bonded, as a peroxide. The first starts lay within about 3.5 Å of the chosen O, and were followed wherever they relaxed to. The charge −1, which has one hole within 4.2 Å of the added O, was searched from their forms. A single hole counts as trapped if two atoms have at least 0.45 of its spin in r²SCAN, by Hirshfeld's moments. r²SCAN tends to spread a hole, and to distort the film too little about it. It may find none where a hybrid would, and the hybrids' single points may bind one too weakly. That, or a missed form, would make the correlation energy U too low. So a hole was also relaxed in HSE06 directly, with the metals pushed back from one O near the defect, and the spin set there. It began from r²SCAN's lowest minimum, or from the form with no hole, and r²SCAN's starts may include its result. In \"HSE06, relaxed\", levels and comparisons between sites take the lower of the two forms, unless that hole went over 4.2 Å away. Where it's over 0.1 eV the lower, those comparisons leave out the other methods' values that involve this charge, as a film's means always do. They leave out those values in every method where HSE06's hole didn't stay at the defect, and r²SCAN's lies over 0.2 eV above one that spread or went elsewhere. A hop moves the defect by over 1.5 Å, or changes which anions are bonded to each other. It keeps its charge all the way, and in r²SCAN has a barrier back of at least 0.15 eV. Ways on which the charge leaves for a band weren't aimed at, and don't count. An oxide ion often moves by pushing on the next, so any O within 3 Å of it may make that move. But where the spare's own place moves no more than 1.5 Å, it's called a rearrangement, and isn't ranked among the ion's hops. A peroxide's paths were searched without spin, so a lower one on which its two holes part would be missed. A hop's barrier is r²SCAN's highest saddle over the start, with no zero-point energy or correction for images. Where it has several, those within 0.1 eV of that one were tested too, and some lower ones, as where its prefactor is large. So was every saddle at which a peroxide's bond is over 1.6 Å long, or shared with a third O, as the hybrids raise those. Its rate adds the waiting time over any of them that lengthens the wait by a quarter or more in some method. An untested one may still be the slowest. A rate is along that one way, and counts no time in any minimum but the start. A hop's end may fall further. A single hop may be undone, so these aren't the activation energies of diffusion. Climbing-image nudged elastic bands (NEBs) ran towards the likeliest neighbouring minima. A saddle was sought at each hump, and any that converged was relaxed down both sides, until saddles, or NEBs with no hump, joined the two ends, or a few rounds had run. The lowest hops found are given, with each sort of end in turn. Rates are from harmonic transition-state theory with quantum modes and no thermal expansion, times Skodje and Truhlar's tunnelling factor for a parabolic barrier. A prefactor is one saddle's rate divided by exp(−barrier/kT), so it includes the zero-point energy, which the barrier leaves out. Every method's rate has r²SCAN's prefactor, in which any other mode within 15 cm⁻¹ of zero counts as 15. The modes are the whole cell's, at the lower cutoff. Structures and charges are r²SCAN's. A way that was still unjoined after a few rounds of NEBs was dropped, unless those put it under every joined hop, in which case more were run. In, Ga and Zn count as bonded to O, F or N within 2.65, 2.35 and 2.5 Å, and to Cl within 0.35 more. Two anions are bonded within 2.1 Å, or 2.3 with Cl. A metal's count of O leaves out an added O₂. Its bond to O is broken or made if it passes that length by 0.15 Å on both sides.", "film's_making": "The film is modelled by 7 cubic, periodic and stoichiometric cells of 162 atoms, with no surface and no hydrogen of their own. A learned potential cooled each from a melt, at 10 K/ps from 1,900 to 700 K, at no pressure. 1 more of this film's cells was dropped for beginning to crystallise. r²SCAN relaxed the cells to zero pressure, though a cube keeps a shear stress of about 1 GPa, and aged them: it put a vacancy (neutral, and +2) or a proton at each O, or a hydride beside each metal atom, relaxed, undid that and relaxed again, and kept any form that was over 0.04 eV lower with no O–O or metal–metal bond. A wider search can still find lower ones. A sputtered or ALD film isn't made so, and its structure may differ.", "known_errors": "At 14 sites of seven such defects in two compositions, r²SCAN's search was repeated with about twice the starts and paths. Two, of F and Cl in an O's place, found lower starts and hadn't ended. Of the others' 14 lowest barriers, eight stayed within 0.05 eV, and six fell, by 3 to 23%, so a lower hop is often missed. Converged again in cells four times as large, in r²SCAN at the lower cutoff, 13 barriers moved by 0.06 eV (root mean square; 4% of their mean), and one of them by about 20%. Another, which moves 26 atoms, didn't converge there. At the same structures, 94 r²SCAN barriers, none of them O₂'s, differed in VASP by 0.05 eV (root mean square; 4% of their mean), and the oxide ion's by 9%. Against the RPA at the same structures, 131 barriers of F, Cl, N₂ and the oxide ion differed by 8% in r²SCAN, 4% in HSE06, 5% in DD-PBE0 and 14% in HISS (root mean squares, over their mean of 1.3 eV). But 31 of a peroxide were on average 5% under the RPA's in r²SCAN, and 28% over it in HSE06, 33% in DD-PBE0 and 55% in HISS. These defects' prefactors weren't tested, and nor was the harmonic approximation.", "lab_check": "We know of no measured barrier or rate that is surely this defect's, so these values are unchecked.", "cell": {"atoms": "In30 Ga6 Zn36 O90", "side_Å": 12.73, "film's_density_g/cm³": 6.14}, "site": "cell 7, site 121, an O that was chosen at random, apart from its cell's others", "charges": [{"charge": "−2", "start": {"it_is": "an oxide ion", "its_anions": [{"atom": "O", "its_metals_(and_how_many_O_each_has)": "Zn at 1.83 Å (4 O), Zn at 1.92 Å (5 O), In at 2.04 Å (4 O)", "Bader_charge_e": -1.28}]}, "other_charges'_lowest_forms,_with_electrons_at_the_conduction_edge": {"0": {"away_Å": 5.1, "over_this_start,_with_that_move_but_no_barrier_eV": {"r²SCAN": 1.14, "HSE06": 1.55, "DD-PBE0": 2.21, "HISS": 2.54, "HSE06, relaxed": 1.61}}, "−1": {"away_Å": 0.3, "over_this_start,_with_that_move_but_no_barrier_eV": {"HSE06, relaxed": 1.27}}}, "search": "22 relaxations at neighbouring places, 17 NEBs and 13 saddles, some of which may be the same", "hops": [{"hop": "the spare oxide ion moves on", "the_spare's_place_moves,_whichever_O_takes_it,_by_Å": 4.24, "saddles_on_the_way": 2, "film's_change": {"furthest_move": "O by 2.98 Å", "move_over_0.5_Å": "5 O, 1 In and 1 Zn", "bonds_broken": "1 In–O and 5 Zn–O", "bonds_made": "4 In–O, 1 Ga–O and 4 Zn–O"}, "saddle": {"its_unstable_mode_moves_most": "O", "moving_O's_metals": "Ga at 1.97 Å (5 O), In at 2.03 Å (5 O), In at 2.05 Å (5 O)", "atoms_within_3.5_Å_of_the_moving_O_xyz": "O 0.00 0.00 0.00; Ga -1.76 0.54 0.68; In 0.72 -1.31 1.39; In 0.36 0.47 -1.96; O -0.62 0.99 2.25; O -2.42 -0.38 -0.88; O -1.30 -2.57 1.07; O 1.51 -1.17 -2.48; O -2.26 2.31 0.47; O 1.61 -2.86 0.24; O 2.23 1.54 -1.87; O -1.02 1.98 -2.45; In -2.05 -2.43 -1.10; Zn 0.75 2.43 2.30; Zn 2.65 -1.89 -1.13; O 2.54 -0.54 2.32", "imaginary_wavenumber_cm⁻¹": 55}, "end": {"it_is": "an oxide ion", "its_anions": [{"atom": "O", "its_metals_(and_how_many_O_each_has)": "Zn at 1.92 Å (4 O), Zn at 1.99 Å (5 O), In at 2.09 Å (5 O)", "Bader_charge_e": -1.28}]}, "end_over_the_start_eV": {"r²SCAN": 1.11, "HSE06": 1.16, "DD-PBE0": 1.18, "HISS": 1.35, "HSE06, relaxed": 1.17}, "barrier_eV": {"r²SCAN": 1.28, "HSE06": 1.34, "DD-PBE0": 1.36, "HISS": 1.49, "HSE06, relaxed": 1.35}, "barrier's_range_across_methods": {"eV": 0.21, "percent_of_their_mean": 15}, "zero-point_change_eV": -0.03, "rates": {"100 °C": {"prefactor_THz": 15.0, "log10_of_the_rate_per_second": {"r²SCAN": -4.1, "HSE06": -5.0, "DD-PBE0": -5.2, "HISS": -6.9, "HSE06, relaxed": -5.0}, "range_in_decades": 2.8}, "250 °C": {"prefactor_THz": 13.0, "log10_of_the_rate_per_second": {"r²SCAN": 0.8, "HSE06": 0.2, "DD-PBE0": 0.1, "HISS": -1.2, "HSE06, relaxed": 0.1}, "range_in_decades": 2.0}, "400 °C": {"prefactor_THz": 13.0, "log10_of_the_rate_per_second": {"r²SCAN": 3.5, "HSE06": 3.0, "DD-PBE0": 3.0, "HISS": 2.0, "HSE06, relaxed": 3.0}, "range_in_decades": 1.6}}}, {"hop": "the spare oxide ion moves on", "the_spare's_place_moves,_whichever_O_takes_it,_by_Å": 4.85, "saddles_on_the_way": 1, "film's_change": {"furthest_move": "O by 2.24 Å", "move_over_0.5_Å": "4 O and 1 Zn", "bonds_broken": "3 In–O and 4 Zn–O", "bonds_made": "3 In–O, 1 Ga–O and 2 Zn–O"}, "saddle": {"its_unstable_mode_moves_most": "O", "moving_O's_metals": "Ga at 1.86 Å (5 O), In at 2.11 Å (5 O)", "atoms_within_3.5_Å_of_the_moving_O_xyz": "O 0.00 0.00 0.00; Ga 1.72 -0.64 -0.35; In -1.34 -1.55 0.48; O 1.93 1.17 -1.21; O 1.36 -1.86 1.28; In 0.09 2.17 -1.52; O -2.21 0.10 1.55; In 1.10 -0.16 2.71; Zn -2.47 1.63 0.41; O 0.76 1.85 2.31; O -2.08 -0.60 -2.21; O 1.83 -1.56 -1.97; O -0.21 -3.19 -0.66; O -1.97 2.31 -1.40", "imaginary_wavenumber_cm⁻¹": 104}, "end": {"it_is": "an oxide ion", "its_anions": [{"atom": "O", "its_metals_(and_how_many_O_each_has)": "Ga at 1.91 Å (5 O), In at 2.15 Å (6 O), In at 2.25 Å (6 O)", "Bader_charge_e": -1.28}]}, "end_over_the_start_eV": {"r²SCAN": 1.65, "HSE06": 1.87, "DD-PBE0": 1.89, "HISS": 2.17, "HSE06, relaxed": 1.87}, "barrier_eV": {"r²SCAN": 1.85, "HSE06": 2.04, "DD-PBE0": 2.05, "HISS": 2.35, "HSE06, relaxed": 2.02}, "barrier's_range_across_methods": {"eV": 0.5, "percent_of_their_mean": 24}, "zero-point_change_eV": -0.05, "rates": {"100 °C": {"prefactor_THz": 85.0, "log10_of_the_rate_per_second": {"r²SCAN": -11.0, "HSE06": -13.6, "DD-PBE0": -13.8, "HISS": -17.8, "HSE06, relaxed": -13.4}, "range_in_decades": 6.8}, "250 °C": {"prefactor_THz": 70.0, "log10_of_the_rate_per_second": {"r²SCAN": -3.9, "HSE06": -5.8, "DD-PBE0": -5.9, "HISS": -8.8, "HSE06, relaxed": -5.6}, "range_in_decades": 4.8}, "400 °C": {"prefactor_THz": 65.0, "log10_of_the_rate_per_second": {"r²SCAN": 0.0, "HSE06": -1.4, "DD-PBE0": -1.6, "HISS": -3.8, "HSE06, relaxed": -1.3}, "range_in_decades": 3.8}}}], "barriers_of_the_other_hops_that_were_found,_in_r²SCAN_at_the_lower_cutoff_eV": [2.18, 2.21, 2.49], "notes": ["In r²SCAN and relaxed HSE06, another charge's lowest form lies under the top of every hop that was found, so it may sooner change its charge. Doing so in place may take more."]}, {"charge": "0", "start": {"it_is": "a peroxide ion", "bonds": ["O–O at 1.492 Å"], "its_anions": [{"atom": "O", "its_metals_(and_how_many_O_each_has)": "In at 2.27 Å (5 O), In at 2.28 Å (6 O)", "Bader_charge_e": -0.7}, {"atom": "O", "its_metals_(and_how_many_O_each_has)": "Zn at 2.07 Å (4 O), In at 2.31 Å (5 O), In at 2.38 Å (5 O)", "Bader_charge_e": -0.71}]}, "other_charges'_lowest_forms,_with_electrons_at_the_conduction_edge": {"−1": {"away_Å": 4.9, "over_this_start,_with_that_move_but_no_barrier_eV": {"HSE06, relaxed": -0.34}}, "−2": {"away_Å": 5.1, "over_this_start,_with_that_move_but_no_barrier_eV": {"r²SCAN": -1.14, "HSE06": -1.55, "DD-PBE0": -2.21, "HISS": -2.54, "HSE06, relaxed": -1.61}}}, "search": "36 relaxations at neighbouring places, 17 NEBs and 17 saddles, some of which may be the same", "hops": [{"hop": "the O–O bond passes to another pair of O", "saddles_on_the_way": 1, "film's_change": {"furthest_move": "O by 1.93 Å", "move_over_0.5_Å": "1 O", "bonds_broken": "1 In–O"}, "saddle": {"its_unstable_mode_moves_most": "O", "bonds": ["O–O at 1.919 Å"], "its_anions": [{"atom": "O", "its_metals_(and_how_many_O_each_has)": "In at 2.11 Å (5 O), In at 2.52 Å (6 O)", "Bader_charge_e": -0.66}, {"atom": "O", "its_metals_(and_how_many_O_each_has)": "Zn at 2.02 Å (4 O), In at 2.16 Å (5 O), In at 2.16 Å (6 O)", "Bader_charge_e": -0.99}], "moving_O's_metals": "In at 2.11 Å (5 O), In at 2.52 Å (6 O)", "atoms_within_3.5_Å_of_the_moving_O_xyz": "O 0.00 0.00 0.00; O -0.16 1.30 1.40; In 0.85 1.89 -0.42; O -0.45 -0.92 -1.89; In -2.16 -1.15 -0.56; O -1.27 -2.05 1.03; In 2.54 -1.00 -0.37; O 2.55 0.95 -1.05; O -2.78 0.86 -0.48; Zn -0.83 0.72 -2.91; Zn -0.95 -1.22 2.71; O -0.58 2.40 -1.91; In -2.31 1.57 1.48; Zn 0.42 -3.13 0.83; O 2.11 -2.39 1.20", "imaginary_wavenumber_cm⁻¹": 329}, "end": {"it_is": "a peroxide ion", "bonds": ["O–O at 1.537 Å"], "its_anions": [{"atom": "O", "its_metals_(and_how_many_O_each_has)": "In at 2.08 Å (5 O), In at 2.61 Å (7 O)", "Bader_charge_e": -0.69}, {"atom": "O", "its_metals_(and_how_many_O_each_has)": "Zn at 2.01 Å (4 O), In at 2.17 Å (7 O), In at 2.42 Å (5 O)", "Bader_charge_e": -0.76}]}, "end_over_the_start_eV": {"r²SCAN": 0.9, "HSE06": 0.95, "DD-PBE0": 0.95, "HISS": 1.05}, "barrier_eV": {"r²SCAN": 1.56, "HSE06": 2.03, "DD-PBE0": 2.06, "HISS": 2.42, "HSE06, relaxed": 2.02}, "barrier's_range_across_methods": {"eV": 0.86, "percent_of_their_mean": 42}, "zero-point_change_eV": -0.05, "rates": {"100 °C": {"prefactor_THz": 52.0, "log10_of_the_rate_per_second": {"r²SCAN": -7.4, "HSE06": -13.7, "DD-PBE0": -14.1, "HISS": -18.9, "HSE06, relaxed": -13.6}, "range_in_decades": 11.6}, "250 °C": {"prefactor_THz": 41.0, "log10_of_the_rate_per_second": {"r²SCAN": -1.4, "HSE06": -5.9, "DD-PBE0": -6.2, "HISS": -9.7, "HSE06, relaxed": -5.9}, "range_in_decades": 8.3}, "400 °C": {"prefactor_THz": 38.0, "log10_of_the_rate_per_second": {"r²SCAN": 1.9, "HSE06": -1.6, "DD-PBE0": -1.8, "HISS": -4.5, "HSE06, relaxed": -1.6}, "range_in_decades": 6.4}}, "notes": ["At the end, relaxing in HSE06 led to another structure, with a move of 1.1 Å, so that has no value."]}], "barriers_of_the_other_hops_that_were_found,_in_r²SCAN_at_the_lower_cutoff_eV": [1.67, 1.76, 2.16, 2.42], "notes": ["In r²SCAN, HSE06, DD-PBE0, HISS and relaxed HSE06, another charge's lowest form lies under the top of every hop that was found, so it may sooner change its charge in a film that has free electrons. Doing so in place may take more."]}], "note_on_the_runs": "A run of rough relaxations has up to four, with the time of all and the steps of the longest.", "run_times": ["rough r²SCAN relaxations of a search, in our DFT code, 15 runs (163 atoms): 340 to 1,852 s each on 4 vCPUs (AMD EPYC, Intel Xeon).", "rough r²SCAN bands, with their saddles and descents, in our DFT code, 34 runs (163 atoms): 151 to 5,394 s each on 4 vCPUs (AMD EPYC, Intel Xeon).", "r²SCAN saddle search and single point, in our DFT code, 3 runs (163 atoms): 209 to 312 s each on 8 vCPUs (AMD EPYC).", "single points in HSE06, DD-PBE0, HISS, with the search for lower states, in our DFT code, 6 runs (163 atoms): 37 to 55 s each on one H100.", "HSE06 saddle search and single point, in our DFT code, 3 runs (163 atoms): 28 to 30 s each on one H100.", "r²SCAN relaxation and single point, in our DFT code, 3 runs (163 atoms): 146 to 211 s each on 8 vCPUs (AMD EPYC).", "HSE06 relaxation and single point, in our DFT code, 3 runs (163 atoms): 24 to 35 s each on one H100.", "the whole cell's rough r²SCAN force constants, by finite differences, in our DFT code, 5 runs (163 atoms): 182 to 211 s each on one H100."]}